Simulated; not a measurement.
{"series": "Mn clusters on bare AlN(10-10)", "what_changes": "the number of atoms", "about": "These values are gathered from the members' own records, and the series may have further members that aren't given here. A pair of members is compared in the methods that have both. The methods disagree on it if two put it in opposite orders, each by more than any stated margin, and it's otherwise too close to tell if one is within that margin. Signs are counted likewise. A percentage is null where the mean size is within the margin. Agreement between methods doesn't show that they're right.", "quantities": [{"quantity": "binding of the last atom, against a lone adatom, in eV", "methods_and_checks": ["Slab DFT in our DFT code, on the lowest flat and heaped clusters that a search with learned potentials and DFT found. Each semilocal method relaxed those, and any hybrid's or VASP's values are single points. A positive binding is a gain. One that breaks or much stretches a bond of the slab counts as reacted, and is used only where no other was found, or where most clusters react. A cluster is heaped if an atom sits on top of others, or stands over 1.2 Å above one and clearly further from the slab, so an upright one counts. Any other is called flat, and can be tilted, puckered or even three-dimensional. Either may be a saddle. This method missed our own marks against measurements. In r²SCAN+rVV10, dimers' binding on metals had a median error of 47% (0.09 eV; always guessing the measured median gives 34%), too strong in 6 of 14, with the right sign in 10 of 11 changes over 0.1 eV. Lone atoms' binding, nearly all on metals, had a median error of 26% (0.53 eV; always guessing the measured median gives 15%), too strong in 21 of 26, with the right sign in 48 of 62 changes over 0.1 eV. Whether the flat cluster of six is the lower gave the observed wetting in 50 of 59 pairs, and wrongly said 'wets' in 9 and 'does not wet' in 0, while guessing that metals alone are wetted gets 50. No nitride, silica or passivated face was among these. The search can miss a form's lowest cluster, and the slab, its mesh or a sheet's cell can be too small. A search of twice the effort from another seed, on 25 random pairs whose surface mostly stays intact, ended over 0.1 eV lower for 8 of 129 structures and as much higher for 1 (by at most 1.2 eV, or 11% of that one's binding against free atoms). It found 6 forms that the first hadn't, and missed 3. With a denser mesh (and a metal one layer thicker) or a wider sheet, the binding per atom of 12 clusters of four against free atoms moved by at most 0.09 eV (2%). Heaped less flat moved by at most 0.11 eV (10% of its mean size), but for one case whose new search missed the lowest heap, by 2.0 eV."], "members": [{"member": "2 atoms", "note": "Its own record lists doubts.", "r²SCAN+rVV10": 0.53, "PBEsol": 0.89, "rev-vdW-DF2": 0.58, "HSE06+D3(BJ)": 0.39}, {"member": "3 atoms", "note": "Its flat form's atoms differ in height by 0.9 Å, so that form isn't a level layer. Its own record lists doubts.", "r²SCAN+rVV10": 0.01, "PBEsol": 0.55, "rev-vdW-DF2": 0.42}, {"member": "4 atoms", "note": "Its flat form's atoms differ in height by 0.9 Å, so that form isn't a level layer.", "r²SCAN+rVV10": 0.81, "PBEsol": 0.97, "rev-vdW-DF2": 0.76}, {"member": "5 atoms", "r²SCAN+rVV10": 1.17, "PBEsol": 1.4, "rev-vdW-DF2": 1.25}, {"member": "6 atoms", "note": "Its own record lists doubts.", "r²SCAN+rVV10": 0.09, "PBEsol": 0.45, "rev-vdW-DF2": 0.28}], "agreement": {"margin": 0.05, "all methods": {"on_each_member's_sign": {"agree": 4, "disagree": 0, "too_close_to_tell": 1}, "on_each_pair's_order": {"agree": 9, "disagree": 1}}, "PBEsol against r²SCAN+rVV10": {"on_each_member's_sign": {"agree": 4, "disagree": 0, "too_close_to_tell": 1}, "on_each_pair's_order": {"agree": 9, "disagree": 1}, "mean_difference": 0.33, "mean_absolute_difference_as_percent_of_the_mean_size": 63.2, "mean_absolute_difference_in_changes_between_members_as_percent_of_their_mean_size": 29.3}, "rev-vdW-DF2 against r²SCAN+rVV10": {"on_each_member's_sign": {"agree": 4, "disagree": 0, "too_close_to_tell": 1}, "on_each_pair's_order": {"agree": 9, "disagree": 1}, "mean_difference": 0.136, "mean_absolute_difference_as_percent_of_the_mean_size": 29.9, "mean_absolute_difference_in_changes_between_members_as_percent_of_their_mean_size": 34.9}}}, {"quantity": "heaped less flat, for the whole cluster (positive if flat is lower), in eV", "methods_and_checks": ["Slab DFT in our DFT code, on the lowest flat and heaped clusters that a search with learned potentials and DFT found. Each semilocal method relaxed those, and any hybrid's or VASP's values are single points. A positive binding is a gain. One that breaks or much stretches a bond of the slab counts as reacted, and is used only where no other was found, or where most clusters react. A cluster is heaped if an atom sits on top of others, or stands over 1.2 Å above one and clearly further from the slab, so an upright one counts. Any other is called flat, and can be tilted, puckered or even three-dimensional. Either may be a saddle. This method missed our own marks against measurements. In r²SCAN+rVV10, dimers' binding on metals had a median error of 47% (0.09 eV; always guessing the measured median gives 34%), too strong in 6 of 14, with the right sign in 10 of 11 changes over 0.1 eV. Lone atoms' binding, nearly all on metals, had a median error of 26% (0.53 eV; always guessing the measured median gives 15%), too strong in 21 of 26, with the right sign in 48 of 62 changes over 0.1 eV. Whether the flat cluster of six is the lower gave the observed wetting in 50 of 59 pairs, and wrongly said 'wets' in 9 and 'does not wet' in 0, while guessing that metals alone are wetted gets 50. No nitride, silica or passivated face was among these. The search can miss a form's lowest cluster, and the slab, its mesh or a sheet's cell can be too small. A search of twice the effort from another seed, on 25 random pairs whose surface mostly stays intact, ended over 0.1 eV lower for 8 of 129 structures and as much higher for 1 (by at most 1.2 eV, or 11% of that one's binding against free atoms). It found 6 forms that the first hadn't, and missed 3. With a denser mesh (and a metal one layer thicker) or a wider sheet, the binding per atom of 12 clusters of four against free atoms moved by at most 0.09 eV (2%). Heaped less flat moved by at most 0.11 eV (10% of its mean size), but for one case whose new search missed the lowest heap, by 2.0 eV."], "members": [{"member": "3 atoms", "note": "Its flat form's atoms differ in height by 0.9 Å, so that form isn't a level layer. Its own record lists doubts.", "r²SCAN+rVV10": 0.17, "PBEsol": 0.48, "rev-vdW-DF2": 0.45}, {"member": "4 atoms", "note": "Its flat form's atoms differ in height by 0.9 Å, so that form isn't a level layer.", "r²SCAN+rVV10": 0.82, "PBEsol": 0.77, "rev-vdW-DF2": 0.59, "HSE06+D3(BJ)": 1.09}, {"member": "5 atoms", "r²SCAN+rVV10": 1.41, "PBEsol": 0.67, "rev-vdW-DF2": 0.78}, {"member": "6 atoms", "note": "Its own record lists doubts.", "r²SCAN+rVV10": -0.22, "PBEsol": -0.19, "rev-vdW-DF2": -0.12, "HSE06+D3(BJ)": -0.08}], "agreement": {"margin": 0.05, "all methods": {"on_each_member's_sign": {"agree": 4, "disagree": 0}, "on_each_pair's_order": {"agree": 5, "disagree": 1}}, "PBEsol against r²SCAN+rVV10": {"on_each_member's_sign": {"agree": 4, "disagree": 0}, "on_each_pair's_order": {"agree": 5, "disagree": 1}, "mean_difference": -0.112, "mean_absolute_difference_as_percent_of_the_mean_size": 43.1, "mean_absolute_difference_in_changes_between_members_as_percent_of_their_mean_size": 58.3}, "rev-vdW-DF2 against r²SCAN+rVV10": {"on_each_member's_sign": {"agree": 4, "disagree": 0}, "on_each_pair's_order": {"agree": 6, "disagree": 0}, "mean_difference": -0.12, "mean_absolute_difference_as_percent_of_the_mean_size": 47.3, "mean_absolute_difference_in_changes_between_members_as_percent_of_their_mean_size": 55.2}, "HSE06+D3(BJ) against r²SCAN+rVV10": {"on_each_member's_sign": {"agree": 2, "disagree": 0}, "on_each_pair's_order": {"agree": 1, "disagree": 0}, "mean_difference": 0.205, "mean_absolute_difference_as_percent_of_the_mean_size": 39.4, "mean_absolute_difference_in_changes_between_members_as_percent_of_their_mean_size": 12.5}}}]}